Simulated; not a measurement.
{"series": "Pairs of O on a site of N with a defect on a site of N in orthorhombic Si2N2O, at the charge -2", "what_changes": "the partner", "about": "These values are gathered from the members' own records, and the series may have further members that aren't given here. A pair of members is compared in the methods that have both. The methods disagree on it if two put it in opposite orders, each by more than any stated margin, and it's otherwise too close to tell if one is within that margin. Signs are counted likewise. A percentage is null where the mean size is within the margin. Agreement between methods doesn't show that they're right.", "quantities": [{"quantity": "the relaxation volume with the Fermi level tied to the valence band's edge, in Å³", "methods_and_checks": ["Plane-wave PAW DFT, from supercells' stresses, with each method on its own lattice. Against measurements, and as a share of their mean size, HSE06 missed the volumes of 12 dopants in Si, Ge, GaAs and diamond by 20% on average, the pressure shifts of 16 levels in Si, Ge, GaAs and InP by 19%, and the traceless dipoles of 6 defects in Si and diamond by 26%, with every clear sign right. Most of those levels' shifts are largely the band's own. No other host was checked, and so no oxide or nitride."], "members": [{"member": "O on a site of N", "HSE06": 10.3, "DD-r²SCAN": 10.5, "r²SCAN": 11.9}, {"member": "a vacancy of N", "HSE06": 7.0, "DD-r²SCAN": 7.4, "r²SCAN": 8.9}], "agreement": {"margin": 0.7, "all methods": {"on_each_member's_sign": {"agree": 2, "disagree": 0}, "on_each_pair's_order": {"agree": 1, "disagree": 0}}, "DD-r²SCAN against HSE06": {"on_each_member's_sign": {"agree": 2, "disagree": 0}, "on_each_pair's_order": {"agree": 1, "disagree": 0}, "mean_difference": 0.3, "mean_absolute_difference_as_percent_of_the_mean_size": 3.5, "mean_absolute_difference_in_changes_between_members_as_percent_of_their_mean_size": 6.1}, "r²SCAN against HSE06": {"on_each_member's_sign": {"agree": 2, "disagree": 0}, "on_each_pair's_order": {"agree": 1, "disagree": 0}, "mean_difference": 1.75, "mean_absolute_difference_as_percent_of_the_mean_size": 20.2, "mean_absolute_difference_in_changes_between_members_as_percent_of_their_mean_size": 9.1}}}]}